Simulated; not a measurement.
{"formula": "Co2AuTa4Se12", "space_group": "C2/m", "property": "Bader charges", "method": {"name": "r²SCAN+rVV10, with Bader's analysis of the density", "program": "our DFT code", "known_error": "In our tests on over 100 crystals, our DFT code's and VASP's mean charges of an element differed by 0.01 e in the median, and by about 0.3 e at most, in perchlorates, where our DFT code's match a calculation with all the electrons."}, "notes": ["Sites are numbered by element in the order of the structure's list, and are given only where an element's atoms differ by 0.05 e or more.", "A Bader charge is not an oxidation state: in a salt it's usually smaller, and in an alloy it also counts how the atoms share the space.", "Our own script averages the atoms' charges, and gives any maximum of the density on a bond between two like atoms of a non-metal or metalloid to those atoms.", "Electrons between the atoms, as in an electride, count as an atom's unless the density has a maximum there.", "The values leave out spin–orbit coupling."], "values": {"mean_charges_e": {"Co": 0.24, "Au": 0.02, "Ta": 1.73, "Se": -0.62}, "charges_of_unlike_sites_e": {"Ta1": 1.77, "Ta2": 1.7, "Se1": -0.56, "Se2": -0.83, "Se3": -0.53, "Se4": -0.47, "Se5": -0.65, "Se6": -0.68}, "mean_basin_volumes_Å3": {"Co": 11.2, "Au": 21.4, "Ta": 13.1, "Se": 26.0}}, "structure": {"cell": {"a": 13.087, "b": 3.413, "c": 19.275, "beta": 108.53}, "sites": [["Co", "4i", 0.2293, 0, 0.2823], ["Au", "2a", 0, 0, 0], ["Ta", "4i", 0.2571, 0, 0.5922], ["Ta", "4i", 0.3742, 0, 0.8457], ["Se", "4i", 0.0336, 0, 0.8794], ["Se", "4i", 0.1283, 0, 0.4525], ["Se", "4i", 0.1949, 0, 0.0771], ["Se", "4i", 0.1835, 0, 0.7627], ["Se", "4i", 0.3768, 0, 0.3915], ["Se", "4i", 0.4007, 0, 0.7171]], "relaxed_in": "r²SCAN+rVV10", "starting_structure": "a guess, made by putting other elements into another crystal's structure, and relaxing or resizing it with learned potentials"}, "ground_state": {"method": "r²SCAN+rVV10", "program": "our DFT code", "energy_above_hull_meV_per_atom": 7, "magnetic_order": "none"}, "run_times": {"this_property": ["Our DFT code, r²SCAN+rVV10 single point with Bader charges (19 atoms, 216 k-points): 33 s on 16 vCPUs (AMD EPYC)."]}}